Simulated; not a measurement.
{"formula": "FrTe2O6", "space_group": "R-3m", "property": "band gap", "method": {"name": "HSE06, without phonons or spin–orbit coupling, but for the values that name the coupling", "program": "dft", "known_error": "In our tests on 150 semiconductors to which it gave 1 to 4 eV, HSE06 missed the measured gap by 0.3 eV on average, and was up to about 1 eV too narrow in ionic ones."}, "notes": ["HSE06's band edges were sought on its k-mesh, at points where the ground state's bands lie at or near their edges, and where its own levels pointed to a narrower gap. So a place that symmetry doesn't fix is usually taken from those bands, and is only rough.", "The change that spin–orbit coupling makes to the gap is from HSE06 made self-consistent with it.", "Coordinates of k are in the reciprocal axes of the conventional cell.", "The remaining notes are on the crystal's structure and ground state.", "Nearly all the compounds of Fr from which the hull is built are copies of like elements' compounds, so a missing competing phase is likelier than usual."], "structure": {"cell": {"a": 7.333, "c": 18.436}, "sites": [["Fr", "6c", 0, 0, 0.3767], ["Te", "3a", 0, 0, 0], ["Te", "9d", 0.5, 0, 0.5], ["O", "18h", 0.1294, 0.8706, 0.1853], ["O", "18h", 0.1353, 0.8647, 0.9344]], "relaxed_in": "r²SCAN", "starting_structure": "a guess, made by putting other elements into another crystal's structure, with its cell estimated from like compounds, by learned potentials and a fit to DFT's volumes"}, "values": {"band_gap_eV": 1.47, "gap_type": "indirect, but nearly direct", "valence_top_at": "near k = (0.17, 0.17, 1.5)", "conduction_bottom_at": "zone-boundary point k = (0, 0, 1.5)", "least_direct_gap_eV": 1.5, "least_direct_gap_at": "zone-boundary point k = (0, 0, 1.5)", "band_gap_with_spin_orbit_eV": 1.47, "least_direct_gap_with_spin_orbit_eV": 1.5}, "ground_state": {"method": "r²SCAN", "program": "dft", "energy_above_hull_meV_per_atom": 0, "band_gap_eV": 0.93, "band_gap_with_spin_orbit_eV": 0.93, "magnetic_order": "none"}, "notes_on_the_results": {"notes": ["At their nearest, the two edges' k-points lie 0.29 Å⁻¹ apart."]}, "run_times": {"this_property": ["HSE06 single point with band energies (18 atoms, 4×4×4 k-mesh, bands at 1 k-point): 17 s on 32 vCPUs (AMD EPYC).", "HSE06 single point with band energies (18 atoms, 16 k-points, bands at 2 k-points): 11 s on 16 vCPUs (AMD EPYC).", "HSE06+SOC single point with band energies (18 atoms, 16 k-points, bands at 2 k-points): 3.1 min on 32 vCPUs (AMD EPYC).", "Together these used 1.9 vCPU-hours."]}}